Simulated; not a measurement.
{"formula": "Ba3SrRhO6", "space_group": "R-3c", "property": "a calculation that gave no result", "of": {"calculation": "magnetocrystalline anisotropy", "settings": {"functional": "r2SCAN", "self-consistent": false}}, "method": {"name": "magnetocrystalline anisotropy, for the crystal as relaxed in r²SCAN", "program": "dft"}, "notes": ["The remaining notes are on the crystal's structure and ground state.", "r²SCAN can choose the wrong magnetic order, or give one to a crystal that really has none."], "caution": "The crystal's structure or ground state is in some doubt; see the notes after the results.", "structure": {"cell": {"a": 10.25, "c": 12.113}, "sites": [["Ba", "18e", 0.3651, 0, 0.25], ["Sr", "6a", 0, 0, 0.25], ["Rh", "6b", 0, 0, 0], ["O", "36f", 0.02, 0.172, 0.4002]], "relaxed_in": "r²SCAN", "starting_structure": "a guess, made by putting other elements into another crystal's structure, and relaxing or resizing it with learned potentials"}, "ground_state": {"method": "r²SCAN", "program": "dft", "energy_above_hull_meV_per_atom": 0, "magnetic_order": "ferromagnetic", "kind_of_order_is_decided_in_this_method": false}, "notes_on_the_results": {"notes": ["The anisotropy is not settled, since second variation couldn't be solved, and self-consistent runs alone aren't made for an order of so low a symmetry. The finest k-mesh has 108 points, with a smearing of 0.1 eV.", "The remaining notes are on the crystal's structure and ground state.", "The magnetic order is undecided, since the lowest states are too close to rank with confidence.", "A distortion to a lower symmetry strains the crystal by up to 0.6% and shifts atoms by up to 0.04 Å, which is averaged out in the structure that is given.", "Without a U, the gap in r²SCAN of a compound with moments on an open d shell can be several times too narrow.", "The ground state leaves out spin–orbit coupling, which is strong on Rh, and can change or remove the moments, and with them the order and any gap."]}, "run_times": {"this_calculation": ["r²SCAN single point with force-theorem magnetic anisotropy, stopped by an error (22 atoms, 108 k-points, spin-polarised): 2.8 min on 16 vCPUs (AMD EPYC).", "r²SCAN single point (22 atoms, 108 k-points, spin-polarised): 29 s on 16 vCPUs (AMD EPYC).", "pymatgen, Ewald sums of magnetic dipoles: 1 s on 4 vCPUs (Intel Xeon).", "Together these used 52 vCPU-minutes."]}}